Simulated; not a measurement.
{"material": "C2/m TiO(001) on Pna2₁ ZnGeN₂(010)", "family": "metals on semiconductors and insulators", "design": {"substrate": "ZnGeN2", "film": "TiO", "fit": 1}, "method": "One abrupt interface between two stoichiometric slabs in vacuum, at 0 K, with the film strained to the substrate. Indices are on the axes of each space group's standard setting. Each crystal was relaxed beforehand in r²SCAN+rVV10 in VASP. The learned potential PET-MAD ranked its faces and endings, and with D3 chose the arrangement, and but for magnetic metals and some other magnets set the film's thinning and inner displacements and each slab's far face, which DFT holds as they are. r²SCAN+rVV10 in our DFT code (PAW, 480 eV, dipole correction) relaxed up to 6 Å on each side of the interface, and the same atoms of each slab alone, for up to three pairs of endings. The values are those of the pair with the highest work of separation less the cost of its two cuts, which is the potential's less what the bare slabs gain in DFT. Band edges are those of the unstrained bulk crystals in HSE06, plus any spin–orbit shift from r²SCAN in VASP, lined up by the atoms' potentials in each slab's middle, and followed to the interface along any field there.", "check_against_measurements": {"summary": "The barriers were compared with published measurements on 249 pairs, whatever face was measured and with a pair's two barriers related by its measured gap, and were 0.45 eV off for electrons and 0.53 for holes (root mean square), with the largest misses on wide gaps. Their differences between two substrates under one metal beat predicting none, though for electrons only narrowly without the gaps of over 5 eV, but those between two metals on one substrate didn't: they were 0.44 eV off against 0.38, though 70% of those measured at 0.2 eV or more had the right sign. The works were compared with those of 62 pairs, mostly from liquid drops on ceramics or glass and then raised by 28% (the median by which the solid metals' calculated surface energies exceed their liquids' measured surface tensions), and were 0.76 J/m² too high on average, most of all on nitrides, SiC and diamond, and their differences were worse than predicting none (1.04 against 0.54 J/m²). The dipole is unchecked. Where two metals' barriers were calculated to differ by 0.65 eV or more, the measured difference was typically a third of that, so a ranking of metals is the calculation's, and may not hold in real contacts. The 25 electron barriers that were calculated at 0.6 eV or less, with 1.5 eV or more for holes, were 0.5 eV too low on average. About a fifth of the library was added after this comparison: most of its magnets, ordered alloys and semimetals, every crystal of over 24 atoms, and those with Pr, Nd or a noble gas. Eleven electron barriers with those metals, seven of them Cr's, were then 0.77 eV off, or 0.43 without Cr on BN, which was 2.2 eV too low. Three more were stopped unfinished.", "properties": {"electron barrier": {"bar": "missed, with an error in a change of substrate of 0.63 eV, against a bar of 0.40 and 1.31 for predicting no change", "least_change_taken_as_resolved": "0.65 eV"}, "hole barrier": {"bar": "missed, with an error in a change of substrate of 0.80 eV, against a bar of 0.40 and 1.71 for predicting no change", "least_change_taken_as_resolved": "0.8 eV"}}, "failed": {"a barrier's change between two metals on one substrate": "an error of 0.44 eV, against a bar of 0.40 and 0.38 for predicting no change", "work of separation": "an error in a change of 1.04 J/m², against a bar of 0.45 and 0.54 for predicting no change"}}, "known_limit": "Against measurements of liquid metals on crystals with a gap, this method's works of separation did worse than predicting no change. They are those of ideal, clean faces, and can be many times the measured ones, above all on diamond, SiC and nitrides.", "warnings": ["Nothing tests how far the two crystals would react in time, or whether this interface could be grown. Other faces, endings or oxygen contents can give very different values."], "caution": "Some of these results are doubtful; see the notes after them.", "substrate": {"formula": "ZnGeN2", "space_group": "Pna2_1", "lattice_lengths_A": [5.439, 6.42, 5.182], "face": "(010)", "cells_in_the_ending": 1, "outer_planes_before_relaxing": "ZnGeN₂, ZnGeN₂ at 1.7 Å", "on_the_relaxed_bare_face": "each element's outermost atom lies at a depth of 0.0 Å for N, 0.3 Å for Zn and 0.4 Å for Ge", "hse06_gap_eV": 3.26, "r2scan_rvv10_gap_without_spin_orbit_coupling_eV": 2.27, "spin_orbit_coupling_included": true, "bare_ionisation_energy_eV": 6.92, "bare_electron_affinity_eV": 3.66}, "film": {"formula": "TiO", "space_group": "C2/m", "lattice_lengths_A": [9.291, 4.128, 5.825], "face": "(001)", "cells_in_the_ending": 1, "outer_planes_before_relaxing": "TiO, TiO at 0.9 Å, Ti at 1.8 Å, TiO at 2.7 Å", "on_the_relaxed_bare_face": "each element's outermost atom lies at a depth of 0.0 Å for O and 0.2 Å for Ti", "note": "The lattice lengths are the unstrained crystal's, and the bare levels the strained film's.", "bare_work_function_eV": 2.91}, "fit": "3 cells of TiO(001) on 2 of ZnGeN₂(010), with [1-10] along [001], in 56.4 Å² and 186 atoms; the film is strained by +1.9% and −3.9% in the plane and +0.2% along its normal", "values": {"electron_barrier_eV": 0.73, "hole_barrier_eV": 2.54, "work_of_separation_J_per_m2": 2.91, "shortest_distance_across_A": 1.88, "interface_dipole_eV": -1.47}, "standard_errors": {"work_of_separation_J_per_m2": 0.06, "electron_barrier_eV": 0.04, "hole_barrier_eV": 0.04, "interface_dipole_eV": 0.02}, "definitions": {"electron_barrier_eV": "The substrate's conduction edge less the Fermi level.", "hole_barrier_eV": "The Fermi level less the substrate's valence edge.", "work_of_separation_J_per_m2": "The energy to part the interface into two relaxed slabs, with the film still strained.", "shortest_distance_across_A": "The shortest distance between an atom of the substrate and one of the film.", "interface_dipole_eV": "How far joining raises the film's levels against the substrate's, from where a common vacuum level puts them.", "standard_errors": "Rough allowances for tied endings, a field in a slab, charge in r²SCAN's bands or a semimetal's gap on the k-mesh. They aren't statistical, and leave out the method's own error."}, "search": ["the learned potential PET-MAD, with D3's dispersion, relaxed 128 placings of 4 pairs of endings, and has a work of separation of 2.69 J/m² for this one", "ZnGeN₂ ends, before relaxing and in one cell of its face, in ZnGeN₂, ZnGeN₂ at 1.7 Å", "TiO ends, before relaxing and in one cell of its face, in TiO, TiO at 0.9 Å, Ti at 1.8 Å, TiO at 2.7 Å"], "other_endings": ["in the same DFT with ZnGeN₂ ending in another arrangement of the same planes, which ranks 0.06 J/m² behind: electron barrier 0.64 eV, hole barrier 2.62 eV, dipole −1.43 eV and work of separation 2.80 J/m², with a bare ionisation energy of 6.96 eV for ZnGeN₂ and Ti–N nearest across (its joined cell's furthest atom, of N, moved 0.89 Å)", "in the same DFT with TiO ending in O, TiO at 1.0 Å, TiO at 1.9 Å, Ti at 2.8 Å, which ranks 1.17 J/m² behind: electron barrier 0.74 eV, hole barrier 2.52 eV, dipole −0.37 eV and work of separation 1.79 J/m², with a bare work function of 4.03 eV for TiO and O–Ge nearest across (its joined cell's furthest atom, of Ti, moved 0.75 Å)", "another pair of endings ties with the first, in this ranking or in the potential's alone, so its values could have come first"], "bonding": "shortest distance across 1.88 Å (Ti–N, the film's atom first); contacts within 1.17 times their covalent radii and 0.7 Å of both atoms' shortest: Ti–N 8.9 per nm² at 1.88–2.29 Å, Ti–Ge 5.3 per nm² at 2.55–2.78 Å, Ti–Zn 1.8 per nm² at 2.69 Å", "structure": {"cell_A": [[5.182, 0.0, 0.0], [0.0, 10.878, 0.0], [0.0, 0.0, 50.4]], "symbols": "N Zn Ge N N Ge Zn N N Zn Ge N N Ge Zn N N Zn Ge N N Ge Zn N N Zn Ge N N Ge Zn N N Zn Ge N N Ge Zn N N Zn Ge N N Ge Zn N N Zn Ge N N Ge Zn N N Zn Ge N N Ge Zn N N Zn Ge N N Ge Zn N N Zn Ge N N Ge Zn N N Zn Ge N N Ge Zn N N Zn Ge N N Ge Zn N O O Ti Ti O Ti O Ti Ti O O O Ti Ti O Ti O Ti Ti O O O Ti Ti O Ti O Ti Ti O O O Ti Ti O Ti O Ti Ti O O O Ti Ti O Ti O Ti Ti O O O Ti Ti O Ti O Ti Ti O O O Ti Ti O Ti O Ti Ti O O O Ti Ti O Ti O Ti Ti O O O Ti Ti O Ti O Ti Ti O", "substrate_atoms": 96, "positions_from_the_learned_potential_A": [[0.71, 3.04, 7.56], [5.07, 4.74, 7.88], [2.37, 3.3, 7.97], [3.16, 4.91, 7.81], [3.17, 2.18, 9.18], [2.58, 0.43, 9.29], [5.18, 2.22, 9.24], [0.72, 0.35, 9.39], [3.31, 5.09, 10.82], [2.59, 3.19, 10.95], [5.18, 5.02, 10.92], [0.55, 3.24, 11.0], [0.56, 0.53, 12.42], [5.18, 2.3, 12.51], [2.6, 0.45, 12.52], [3.32, 2.36, 12.61], [0.73, 3.08, 14.03], [0.0, 4.99, 14.11], [2.59, 3.14, 14.12], [3.15, 4.91, 14.22], [3.15, 2.19, 15.63], [2.59, 0.42, 15.72], [0.0, 2.27, 15.73], [0.73, 0.36, 15.82], [3.32, 5.08, 17.24], [2.6, 3.17, 17.32], [5.18, 5.02, 17.33], [0.56, 3.25, 17.43], [0.56, 0.53, 18.84], [5.18, 2.3, 18.93], [2.6, 0.45, 18.94], [3.32, 2.36, 19.03], [0.73, 3.08, 20.45], [0.01, 4.98, 20.5], [2.59, 3.13, 20.54], [3.17, 4.89, 20.6], [3.12, 2.17, 22.06], [2.56, 0.4, 22.17], [5.15, 2.2, 22.08], [0.71, 0.32, 22.26], [3.37, 5.02, 23.53], [2.55, 3.16, 23.73], [0.04, 5.0, 23.64], [0.51, 3.23, 23.71], [0.43, 0.69, 25.23], [5.11, 2.56, 25.34], [2.54, 0.41, 25.54], [3.22, 2.67, 25.72], [0.71, 8.48, 7.56], [5.07, 10.18, 7.88], [2.37, 8.73, 7.97], [3.16, 10.35, 7.81], [3.17, 7.62, 9.18], [2.58, 5.86, 9.29], [5.18, 7.66, 9.24], [0.72, 5.79, 9.39], [3.31, 10.53, 10.82], [2.59, 8.63, 10.95], [5.18, 10.46, 10.92], [0.55, 8.68, 11.0], [0.56, 5.97, 12.42], [5.18, 7.74, 12.51], [2.6, 5.89, 12.52], [3.32, 7.8, 12.61], [0.73, 8.52, 14.03], [0.0, 10.43, 14.11], [2.59, 8.58, 14.12], [3.15, 10.35, 14.22], [3.15, 7.63, 15.63], [2.59, 5.86, 15.72], [0.0, 7.71, 15.73], [0.73, 5.8, 15.82], [3.32, 10.52, 17.24], [2.6, 8.61, 17.32], [5.18, 10.46, 17.33], [0.56, 8.69, 17.43], [0.56, 5.97, 18.84], [5.18, 7.74, 18.93], [2.6, 5.89, 18.94], [3.32, 7.8, 19.03], [0.73, 8.52, 20.45], [5.18, 10.42, 20.53], [2.59, 8.58, 20.53], [3.14, 10.35, 20.66], [3.17, 7.65, 22.04], [2.62, 5.87, 22.06], [0.03, 7.74, 22.17], [0.76, 5.84, 22.17], [3.29, 10.58, 23.74], [2.65, 8.65, 23.77], [5.15, 10.47, 23.79], [0.63, 8.72, 23.92], [0.69, 5.8, 25.17], [0.21, 7.6, 25.38], [2.63, 5.96, 25.04], [3.48, 7.7, 25.31], [2.34, 1.56, 42.84], [4.9, 2.63, 41.98], [3.87, 0.9, 42.08], [1.47, 1.88, 41.28], [0.43, 0.15, 41.08], [3.92, 3.04, 40.2], [0.46, 2.32, 39.32], [4.63, 0.57, 39.23], [2.18, 1.59, 38.38], [2.96, 3.44, 38.35], [3.88, 0.89, 37.43], [1.3, 1.96, 36.5], [0.37, 0.17, 36.44], [3.1, 1.25, 35.63], [3.83, 3.09, 35.51], [0.37, 2.36, 34.65], [2.09, 1.63, 33.78], [1.09, 10.73, 33.65], [3.82, 0.93, 32.85], [4.61, 2.76, 32.79], [0.33, 0.21, 31.89], [2.95, 1.3, 31.01], [3.73, 3.17, 30.91], [4.73, 0.53, 30.12], [0.28, 2.41, 29.97], [2.1, 1.67, 29.19], [3.83, 0.96, 28.28], [4.53, 2.8, 27.98], [0.29, 0.21, 27.13], [1.17, 1.96, 27.58], [4.07, 5.19, 42.84], [1.44, 6.26, 41.98], [0.41, 4.53, 42.08], [3.2, 5.5, 41.28], [2.15, 3.77, 41.08], [0.46, 6.66, 40.2], [2.18, 5.95, 39.32], [1.18, 4.2, 39.23], [3.91, 5.21, 38.38], [4.69, 7.07, 38.35], [0.42, 4.51, 37.43], [3.03, 5.59, 36.5], [2.1, 3.8, 36.44], [4.82, 4.88, 35.63], [0.37, 6.72, 35.51], [2.09, 5.99, 34.65], [3.81, 5.26, 33.78], [2.82, 3.48, 33.65], [0.36, 4.55, 32.85], [1.16, 6.38, 32.79], [2.04, 3.86, 31.85], [4.67, 4.92, 30.89], [0.28, 6.74, 30.88], [1.28, 4.16, 30.03], [1.99, 6.02, 29.86], [3.73, 5.27, 28.95], [0.33, 4.56, 28.14], [0.99, 6.44, 27.86], [1.99, 3.64, 26.89], [2.77, 5.57, 27.2], [0.62, 8.81, 42.84], [3.17, 9.89, 41.98], [2.14, 8.16, 42.08], [4.93, 9.13, 41.28], [3.88, 7.4, 41.08], [2.19, 10.29, 40.2], [3.91, 9.58, 39.32], [2.91, 7.82, 39.23], [0.46, 8.84, 38.38], [1.23, 10.69, 38.35], [2.15, 8.14, 37.43], [4.76, 9.22, 36.5], [3.82, 7.42, 36.44], [1.37, 8.5, 35.63], [2.1, 10.35, 35.51], [3.82, 9.61, 34.65], [0.36, 8.89, 33.78], [4.54, 7.11, 33.65], [2.09, 8.18, 32.85], [2.89, 10.01, 32.79], [3.77, 7.42, 31.86], [1.21, 8.52, 30.96], [2.01, 10.37, 30.93], [2.99, 7.76, 30.07], [3.77, 9.63, 30.05], [0.29, 8.92, 29.12], [1.97, 8.22, 28.21], [2.78, 10.1, 28.18], [3.58, 7.59, 27.19], [4.5, 9.4, 27.42]], "relaxed_positions_A": [[0.71, 3.04, 7.56], [5.07, 4.74, 7.88], [2.37, 3.3, 7.97], [3.16, 4.91, 7.81], [3.17, 2.18, 9.18], [2.58, 0.43, 9.29], [5.18, 2.22, 9.24], [0.72, 0.35, 9.39], [3.31, 5.09, 10.82], [2.59, 3.19, 10.95], [5.18, 5.02, 10.92], [0.55, 3.24, 11.0], [0.56, 0.53, 12.42], [5.18, 2.3, 12.51], [2.6, 0.45, 12.52], [3.32, 2.36, 12.61], [0.73, 3.08, 14.03], [0.0, 4.99, 14.11], [2.59, 3.14, 14.12], [3.15, 4.91, 14.22], [3.15, 2.19, 15.63], [2.59, 0.42, 15.72], [0.0, 2.27, 15.73], [0.73, 0.36, 15.82], [3.32, 5.08, 17.24], [2.6, 3.17, 17.32], [5.18, 5.02, 17.33], [0.56, 3.25, 17.43], [0.56, 0.53, 18.84], [5.18, 2.3, 18.93], [2.6, 0.45, 18.94], [3.32, 2.36, 19.03], [0.73, 3.08, 20.45], [0.02, 4.99, 20.52], [2.59, 3.12, 20.55], [3.17, 4.89, 20.59], [3.11, 2.17, 22.1], [2.55, 0.4, 22.19], [5.14, 2.17, 22.06], [0.69, 0.29, 22.27], [3.4, 5.06, 23.5], [2.58, 3.24, 23.8], [0.06, 5.02, 23.65], [0.55, 3.23, 23.63], [0.49, 0.65, 25.21], [5.2, 2.52, 25.23], [2.44, 0.15, 25.57], [2.75, 3.63, 25.96], [0.71, 8.48, 7.56], [5.07, 10.18, 7.88], [2.37, 8.73, 7.97], [3.16, 10.35, 7.81], [3.17, 7.62, 9.18], [2.58, 5.86, 9.29], [5.18, 7.66, 9.24], [0.72, 5.79, 9.39], [3.31, 10.53, 10.82], [2.59, 8.63, 10.95], [5.18, 10.46, 10.92], [0.55, 8.68, 11.0], [0.56, 5.97, 12.42], [5.18, 7.74, 12.51], [2.6, 5.89, 12.52], [3.32, 7.8, 12.61], [0.73, 8.52, 14.03], [0.0, 10.43, 14.11], [2.59, 8.58, 14.12], [3.15, 10.35, 14.22], [3.15, 7.63, 15.63], [2.59, 5.86, 15.72], [0.0, 7.71, 15.73], [0.73, 5.8, 15.82], [3.32, 10.52, 17.24], [2.6, 8.61, 17.32], [5.18, 10.46, 17.33], [0.56, 8.69, 17.43], [0.56, 5.97, 18.84], [5.18, 7.74, 18.93], [2.6, 5.89, 18.94], [3.32, 7.8, 19.03], [0.73, 8.52, 20.45], [5.17, 10.41, 20.53], [2.59, 8.6, 20.53], [3.14, 10.37, 20.66], [3.18, 7.66, 22.03], [2.63, 5.89, 22.06], [0.03, 7.75, 22.2], [0.77, 5.85, 22.18], [3.28, 10.53, 23.74], [2.6, 8.59, 23.78], [5.14, 10.42, 23.81], [0.59, 8.66, 23.98], [0.67, 5.76, 25.24], [0.14, 7.59, 25.55], [2.69, 5.85, 25.14], [3.42, 7.67, 25.34], [2.03, 1.98, 42.99], [4.59, 3.05, 42.13], [3.56, 1.32, 42.23], [1.16, 2.29, 41.42], [0.12, 0.56, 41.23], [3.6, 3.45, 40.34], [0.15, 2.74, 39.46], [4.32, 0.99, 39.38], [1.87, 2.0, 38.52], [2.65, 3.85, 38.5], [3.57, 1.3, 37.57], [0.99, 2.38, 36.65], [0.06, 0.58, 36.58], [2.79, 1.66, 35.77], [3.52, 3.51, 35.66], [0.06, 2.77, 34.79], [1.78, 2.05, 33.92], [0.78, 11.15, 33.8], [3.51, 1.34, 33.0], [4.3, 3.17, 32.93], [0.01, 0.63, 32.03], [2.66, 1.73, 31.09], [3.44, 3.56, 31.1], [4.44, 0.99, 30.24], [-0.0, 2.8, 30.19], [1.73, 2.18, 29.2], [3.51, 1.45, 28.37], [3.99, 3.2, 27.37], [-0.16, 0.6, 27.1], [0.7, 2.46, 27.65], [3.76, 5.6, 42.99], [1.13, 6.67, 42.13], [0.1, 4.94, 42.23], [2.89, 5.91, 41.42], [1.84, 4.19, 41.23], [0.15, 7.07, 40.34], [1.87, 6.36, 39.46], [0.87, 4.61, 39.38], [3.6, 5.62, 38.52], [4.38, 7.48, 38.5], [0.11, 4.93, 37.57], [2.72, 6.0, 36.65], [1.79, 4.21, 36.58], [4.51, 5.29, 35.77], [0.06, 7.13, 35.66], [1.78, 6.4, 34.79], [3.5, 5.67, 33.92], [2.51, 3.89, 33.8], [0.05, 4.97, 33.0], [0.85, 6.8, 32.93], [1.72, 4.26, 32.0], [4.31, 5.32, 31.05], [-0.07, 7.16, 30.99], [0.9, 4.54, 30.2], [1.6, 6.43, 30.03], [3.26, 5.59, 29.11], [-0.23, 4.94, 28.21], [0.5, 6.95, 28.23], [1.32, 4.38, 26.94], [2.24, 6.13, 27.47], [0.31, 9.23, 42.99], [2.86, 10.3, 42.13], [1.83, 8.57, 42.23], [4.62, 9.54, 41.42], [3.57, 7.81, 41.23], [1.88, 10.7, 40.34], [3.6, 9.99, 39.46], [2.6, 8.24, 39.38], [0.15, 9.25, 38.52], [0.92, 11.11, 38.5], [1.84, 8.55, 37.57], [4.45, 9.63, 36.65], [3.51, 7.84, 36.58], [1.06, 8.92, 35.77], [1.79, 10.76, 35.66], [3.51, 10.03, 34.79], [0.05, 9.3, 33.92], [4.23, 7.52, 33.8], [1.78, 8.59, 33.0], [2.58, 10.42, 32.93], [3.45, 7.85, 32.01], [0.94, 8.95, 31.11], [1.71, 10.84, 31.04], [2.7, 8.17, 30.23], [3.4, 10.1, 30.11], [-0.01, 9.42, 29.31], [1.7, 8.68, 28.42], [2.45, 10.58, 28.23], [3.19, 7.99, 27.18], [4.22, 9.72, 27.59]], "largest_force_eV_per_A": 0.069}, "notes_on_the_results": {"warnings": ["The joined cell has rearranged, moving an atom of N in ZnGeN₂ by 1.5 Å, and another search could end elsewhere."]}, "run_times": ["structure search with the learned potential PET-MAD and D3 (186 atoms): 713 s on 16 vCPUs (AMD EPYC).", "r²SCAN+rVV10 potentials and edges of a bulk crystal in our DFT code (16 atoms): 10 s on 16 vCPUs (AMD EPYC).", "HSE06 band edges of a bulk crystal in our DFT code (16 atoms): 16 s on 16 vCPUs (AMD EPYC).", "r²SCAN+rVV10 relaxation of a slab in our DFT code, 8 runs (90 to 186 atoms): 88 to 2,244 s each on 16 vCPUs (AMD EPYC, Intel Xeon).", "r²SCAN+rVV10 single point of a slab in our DFT code, 3 runs (186 atoms): 270 to 352 s each on 60 vCPUs (AMD EPYC, Intel Xeon).", "r²SCAN+rVV10 single point of a slab in our DFT code, 4 runs (90 to 96 atoms): 102 to 176 s each on 16 vCPUs (Intel Xeon)."]}